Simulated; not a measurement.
{"series": "Ordered monolayers: R = ethyl; bare Al(111); 4.15 molecules per nm²", "what_changes": "the head", "about": "These values are gathered from the members' own records, and the series may have further members that aren't given here. A pair of members is compared in the methods that have both. The methods disagree on it if two put it in opposite orders, each by more than any stated margin, and it's otherwise too close to tell if one is within that margin. Signs are counted likewise. A percentage is null where the mean size is within the margin. Agreement between methods doesn't show that they're right.", "quantities": [{"quantity": "the energy of the equation, per molecule, in eV", "methods_and_checks": ["Plane-wave PAW DFT in VASP 6.6.1, at 0 K with no vibrations. rev-vdW-DF2 relaxed the structures, and r²SCAN+rVV10, optB88-vdW and BEEF-vdW are single points on those. This slab is thin: in single points with six more planes, three layers bound 0.05 to 0.14 eV (3 to 4%) more weakly, and their changes of work function were up to 0.1 eV (8%) more negative. These calculations missed our marks against measured monolayers, as their changes of work function are off by 69 to 87%, mostly too negative, and their energies are unchecked. A second, harder search of 55 random layers found a packing over 0.1 eV lower for 3 of them, by up to 0.3 eV (16%). It moved their changes of work function, which depend strongly on the packing, by about 0.14 eV (12%) on average, and by up to 1.6 eV."], "members": [{"member": "R–COOH → RCOO* + ½ H₂", "rev-vdW-DF2": -1.92, "r²SCAN+rVV10": -1.92, "optB88-vdW": -2.12, "BEEF-vdW": -1.77}, {"member": "R–PO(OH)₂ → RPO₃H* + ½ H₂", "rev-vdW-DF2": -2.62, "r²SCAN+rVV10": -2.63, "optB88-vdW": -2.86, "BEEF-vdW": -2.3}, {"member": "R–SH → RS* + ½ H₂", "rev-vdW-DF2": -1.27, "r²SCAN+rVV10": -1.21, "optB88-vdW": -1.35, "BEEF-vdW": -1.07}], "agreement": {"margin": 0.1, "all methods": {"on_each_member's_sign": {"agree": 3, "disagree": 0}, "on_each_pair's_order": {"agree": 3, "disagree": 0}}, "r²SCAN+rVV10 against rev-vdW-DF2": {"on_each_member's_sign": {"agree": 3, "disagree": 0}, "on_each_pair's_order": {"agree": 3, "disagree": 0}, "mean_difference": 0.0167, "mean_absolute_difference_as_percent_of_the_mean_size": 1.2, "mean_absolute_difference_in_changes_between_members_as_percent_of_their_mean_size": 5.2}, "optB88-vdW against rev-vdW-DF2": {"on_each_member's_sign": {"agree": 3, "disagree": 0}, "on_each_pair's_order": {"agree": 3, "disagree": 0}, "mean_difference": -0.173, "mean_absolute_difference_as_percent_of_the_mean_size": 9.0, "mean_absolute_difference_in_changes_between_members_as_percent_of_their_mean_size": 11.9}, "BEEF-vdW against rev-vdW-DF2": {"on_each_member's_sign": {"agree": 3, "disagree": 0}, "on_each_pair's_order": {"agree": 3, "disagree": 0}, "mean_difference": 0.223, "mean_absolute_difference_as_percent_of_the_mean_size": 11.5, "mean_absolute_difference_in_changes_between_members_as_percent_of_their_mean_size": 12.6}}}, {"quantity": "the change of work function, in eV", "methods_and_checks": ["Plane-wave PAW DFT in VASP 6.6.1, at 0 K with no vibrations. rev-vdW-DF2 relaxed the structures, and r²SCAN+rVV10, optB88-vdW and BEEF-vdW are single points on those. This slab is thin: in single points with six more planes, three layers bound 0.05 to 0.14 eV (3 to 4%) more weakly, and their changes of work function were up to 0.1 eV (8%) more negative. These calculations missed our marks against measured monolayers, as their changes of work function are off by 69 to 87%, mostly too negative, and their energies are unchecked. A second, harder search of 55 random layers found a packing over 0.1 eV lower for 3 of them, by up to 0.3 eV (16%). It moved their changes of work function, which depend strongly on the packing, by about 0.14 eV (12%) on average, and by up to 1.6 eV."], "members": [{"member": "R–COOH → RCOO* + ½ H₂", "rev-vdW-DF2": -1.62, "r²SCAN+rVV10": -1.78, "optB88-vdW": -1.58, "BEEF-vdW": -1.54}, {"member": "R–PO(OH)₂ → RPO₃H* + ½ H₂", "rev-vdW-DF2": -1.85, "r²SCAN+rVV10": -1.97, "optB88-vdW": -1.82, "BEEF-vdW": -1.77}, {"member": "R–SH → RS* + ½ H₂", "rev-vdW-DF2": -0.94, "r²SCAN+rVV10": -1.04, "optB88-vdW": -0.89, "BEEF-vdW": -0.85}], "agreement": {"margin": 0.3, "all methods": {"on_each_member's_sign": {"agree": 3, "disagree": 0}, "on_each_pair's_order": {"agree": 2, "disagree": 0, "too_close_to_tell": 1}}, "r²SCAN+rVV10 against rev-vdW-DF2": {"on_each_member's_sign": {"agree": 3, "disagree": 0}, "on_each_pair's_order": {"agree": 2, "disagree": 0, "too_close_to_tell": 1}, "mean_difference": -0.127, "mean_absolute_difference_as_percent_of_the_mean_size": 8.6, "mean_absolute_difference_in_changes_between_members_as_percent_of_their_mean_size": 6.6}, "optB88-vdW against rev-vdW-DF2": {"on_each_member's_sign": {"agree": 3, "disagree": 0}, "on_each_pair's_order": {"agree": 2, "disagree": 0, "too_close_to_tell": 1}, "mean_difference": 0.04, "mean_absolute_difference_as_percent_of_the_mean_size": 2.7, "mean_absolute_difference_in_changes_between_members_as_percent_of_their_mean_size": 2.2}, "BEEF-vdW against rev-vdW-DF2": {"on_each_member's_sign": {"agree": 3, "disagree": 0}, "on_each_pair's_order": {"agree": 2, "disagree": 0, "too_close_to_tell": 1}, "mean_difference": 0.0833, "mean_absolute_difference_as_percent_of_the_mean_size": 5.7, "mean_absolute_difference_in_changes_between_members_as_percent_of_their_mean_size": 1.1}}}]}